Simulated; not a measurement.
{"formula": "FrK2Ag3As2", "space_group": "R-3m", "property": "band gap", "method": {"name": "HSE06, without phonons or spin–orbit coupling, but for the values that name the coupling", "program": "dft", "known_error": "In our tests on 80 compounds of Cu or Ag, HSE06 missed the measured gap by 0.35 eV on average, and was usually too narrow."}, "notes": ["The change that spin–orbit coupling makes to the gap is from HSE06 made self-consistent with it.", "Coordinates of k are in the reciprocal axes of the conventional cell.", "The remaining notes are on the crystal's structure and ground state.", "Nearly all the compounds of Fr from which the hull is built are copies of like elements' compounds, so a missing competing phase is likelier than usual."], "structure": {"cell": {"a": 6.038, "c": 21.746}, "sites": [["Fr", "3a", 0, 0, 0], ["K", "6c", 0, 0, 0.4097], ["Ag", "9d", 0.5, 0, 0.5], ["As", "6c", 0, 0, 0.2521]], "relaxed_in": "r²SCAN+rVV10", "starting_structure": "a guess, made by putting other elements into another crystal's structure, with its cell estimated from like compounds, by learned potentials and a fit to DFT's volumes"}, "values": {"band_gap_eV": 1.52, "gap_type": "direct", "valence_top_at": "zone-boundary point k = (0, 0, 1.5)", "conduction_bottom_at": "zone-boundary point k = (0, 0, 1.5)", "least_direct_gap_eV": 1.52, "band_gap_with_spin_orbit_eV": 1.41, "least_direct_gap_with_spin_orbit_eV": 1.41}, "ground_state": {"method": "r²SCAN+rVV10", "program": "dft", "energy_above_hull_meV_per_atom": 0, "band_gap_eV": 1.19, "band_gap_with_spin_orbit_eV": 1.1, "magnetic_order": "none"}, "run_times": {"this_property": ["HSE06 single point with band energies (8 atoms, 108 k-points, bands at 3 k-points): 43 s on 32 vCPUs (AMD EPYC).", "HSE06 single point with band energies (8 atoms, 25 k-points, bands at 1 k-point): 12 s on 16 vCPUs (AMD EPYC).", "HSE06+SOC single point with band energies (8 atoms, 25 k-points, bands at 1 k-point): 87 s on 32 vCPUs (AMD EPYC).", "Together these used 73 vCPU-minutes."]}}